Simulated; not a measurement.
{"series": "Competing phases: a (001) superlattice of anatase TiO₂ and GeO₂, stress-free", "what_changes": "the number of planes of each", "about": "These values are gathered from the members' own records, and the series may have further members that aren't given here. A pair of members is compared in the methods that have both. The methods disagree on it if two put it in opposite orders, each by more than any stated margin, and it's otherwise too close to tell if one is within that margin. Signs are counted likewise. A percentage is null where the mean size is within the margin. Agreement between methods doesn't show that they're right.", "quantities": [{"quantity": "its energy over the compounds into which it could split, in meV per formula unit", "methods_and_checks": ["DFT in VASP at 0 K, in small ordered cells, from structures that the learned potential PET-MAD proposed. Each functional has its own relaxations, but for HSE06, which is on the r²SCAN+rVV10 structures. For such cells it has no check against measurements."], "members": [{"member": "5 and 1", "r²SCAN+rVV10": 74.8, "PBEsol": 55.8, "LDA": 66.6, "HSE06": 60.1}, {"member": "3 and 1", "r²SCAN+rVV10": 109.9, "PBEsol": 81.9, "LDA": 97.5, "HSE06": 87.4}, {"member": "2 and 1", "r²SCAN+rVV10": 143.4, "PBEsol": 106.0, "LDA": 124.6, "HSE06": 114.6}, {"member": "1 and 1", "r²SCAN+rVV10": 195.5, "PBEsol": 141.1, "LDA": 170.1, "HSE06": 154.4}, {"member": "2 and 2", "r²SCAN+rVV10": 183.1, "PBEsol": 134.7, "LDA": 161.6, "HSE06": 137.5}], "agreement": {"margin": 1.5, "all methods": {"on_each_member's_sign": {"agree": 5, "disagree": 0}, "on_each_pair's_order": {"agree": 10, "disagree": 0}}, "PBEsol against r²SCAN+rVV10": {"on_each_member's_sign": {"agree": 5, "disagree": 0}, "on_each_pair's_order": {"agree": 10, "disagree": 0}, "mean_difference": -37.4, "mean_absolute_difference_as_percent_of_the_mean_size": 26.5, "mean_absolute_difference_in_changes_between_members_as_percent_of_their_mean_size": 29.0}, "LDA against r²SCAN+rVV10": {"on_each_member's_sign": {"agree": 5, "disagree": 0}, "on_each_pair's_order": {"agree": 10, "disagree": 0}, "mean_difference": -17.3, "mean_absolute_difference_as_percent_of_the_mean_size": 12.2, "mean_absolute_difference_in_changes_between_members_as_percent_of_their_mean_size": 13.8}, "HSE06 against r²SCAN+rVV10": {"on_each_member's_sign": {"agree": 5, "disagree": 0}, "on_each_pair's_order": {"agree": 10, "disagree": 0}, "mean_difference": -30.5, "mean_absolute_difference_as_percent_of_the_mean_size": 21.6, "mean_absolute_difference_in_changes_between_members_as_percent_of_their_mean_size": 25.6}}}]}